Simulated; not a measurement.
{"formula": "W6AlSi", "space_group": "Pm-3", "property": "electric field gradients and quadrupole couplings", "method": {"name": "r²SCAN", "program": "dft", "known_error": "In our tests on 74 crystals, 83 quadrupole couplings of various elements lay typically 10% from the measured ones, and within 25% four times in five, though small ones can be far off."}, "notes": ["The gradients are for atoms at rest. Vzz is the tensor's principal value of largest size.", "Spin–orbit coupling is left out, which can move the gradients at and beside W. In our tests it moved some heavy elements' by next to nothing, and Bi's in Bi₂Se₃ by over half.", "We haven't compared a gradient at W with measurement, so the known error doesn't cover it."], "values": {"sites": {"W": {"Vzz_1e21_V_per_m2": 5.74, "asymmetry": 0.54, "Vzz_axis": "along ⟨100⟩"}, "Al": {"Vzz_1e21_V_per_m2": 0.0}, "Si": {"Vzz_1e21_V_per_m2": 0.0}}}, "structure": {"cell": {"a": 4.942}, "sites": [["W", "6f", 0.2507, 0, 0.5], ["Al", "1a", 0, 0, 0], ["Si", "1b", 0.5, 0.5, 0.5]], "relaxed_in": "r²SCAN", "starting_structure": "a guess, made by putting other elements into another crystal's structure, and relaxing or resizing it with learned potentials"}, "ground_state": {"method": "r²SCAN", "program": "dft", "energy_above_hull_meV_per_atom": 22, "magnetic_order": "none"}, "notes_on_the_results": {"notes": ["By Löwdin's projections, W's d orbitals hold 5.12 electrons, and dxy + dx²−y² − (dxz + dyz)/2 − dz² is +0.06, with z along the axis of Vzz. These counts move charge from anions to cations, so they compare only between sites with like neighbours, and to about 0.03 electron. A positive imbalance makes Vzz more positive, but uneven p orbitals, which aren't counted, often outweigh it."]}, "run_times": {"this_property": ["r²SCAN single point with electric field gradients (8 atoms, 3,456 k-points): 7 s on 16 vCPUs (AMD EPYC).", "r²SCAN single point with electric field gradients (8 atoms, 1,458 k-points): 10 s on 4 vCPUs (AMD EPYC).", "r²SCAN single point (8 atoms, 686 k-points): 10 s on 4 vCPUs (AMD EPYC).", "Together these used 3.2 vCPU-minutes."]}}